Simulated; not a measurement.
{"formula": "Fr3H2I", "space_group": "P-3m1", "property": "band gap", "method": {"name": "HSE06, without phonons or spin–orbit coupling, but for the values that name the coupling", "program": "dft", "known_error": "In our tests on 150 semiconductors to which it gave 1 to 4 eV, HSE06 missed the measured gap by 0.3 eV on average, and was up to about 1 eV too narrow in ionic ones."}, "notes": ["The change that spin–orbit coupling makes to the gap is from HSE06 made self-consistent with it.", "The remaining notes are on the crystal's structure and ground state.", "Nearly all the compounds of Fr from which the hull is built are copies of like elements' compounds, so a missing competing phase is likelier than usual."], "structure": {"cell": {"a": 4.837, "c": 12.076}, "sites": [["Fr", "1a", 0, 0, 0], ["Fr", "2d", "1/3", "2/3", 0.2836], ["H", "2d", "1/3", "2/3", 0.8578], ["I", "1b", 0, 0, 0.5]], "relaxed_in": "r²SCAN+rVV10", "starting_structure": "a guess, made by putting other elements into another crystal's structure, with its cell estimated from like compounds, by learned potentials and a fit to DFT's volumes"}, "values": {"band_gap_eV": 3.26, "gap_type": "indirect", "valence_top_at": "M", "conduction_bottom_at": "Γ", "least_direct_gap_eV": 3.34, "least_direct_gap_at": "Γ", "band_gap_with_spin_orbit_eV": 3.22, "least_direct_gap_with_spin_orbit_eV": 3.28}, "ground_state": {"method": "r²SCAN+rVV10", "program": "dft", "energy_above_hull_meV_per_atom": 44, "band_gap_eV": 2.61, "band_gap_with_spin_orbit_eV": 2.59, "magnetic_order": "none"}, "run_times": {"this_property": ["HSE06 single point with band energies (6 atoms, 50 k-points, bands at 4 k-points): 30 s on 16 vCPUs (Intel Xeon).", "HSE06 single point (6 atoms, 36 k-points): 4 s on 16 vCPUs (AMD EPYC).", "HSE06+SOC single point (6 atoms, 36 k-points): 4.2 min on 32 vCPUs (Intel Xeon).", "Together these used 2.4 vCPU-hours."]}}